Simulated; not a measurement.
{"material": "R-3c Ba₃W₂O₉(11-23) on Immm Na₂PtO₂(001)", "family": "junctions of semiconductors and insulators", "design": {"substrate": "Na2PtO2", "film": "Ba3W2O9", "fit": 1}, "method": "One abrupt interface between two stoichiometric slabs in vacuum, at 0 K, with the film strained to the substrate. Indices are on the axes of each space group's standard setting. Each crystal was relaxed beforehand in r²SCAN+rVV10 in VASP. The learned potential PET-MAD ranked its faces and endings, and with D3 chose the arrangement, and but for magnetic metals and some other magnets set the film's thinning and inner displacements and each slab's far face, which DFT holds as they are. r²SCAN+rVV10 in our DFT code (PAW, 480 eV, dipole correction) relaxed up to 6 Å on each side of the interface, and the same atoms of each slab alone, for up to three pairs of endings. The values are those of the pair with the highest work of separation less the cost of its two cuts, which is the potential's less what the bare slabs gain in DFT. Band edges are those of the unstrained bulk crystals in HSE06, plus any spin–orbit shift from r²SCAN in VASP, lined up by the atoms' potentials in each slab's middle, and followed to the interface along any field there.", "check_against_measurements": {"summary": "The valence offsets were compared with published measurements on 103 pairs, whatever face was measured, and the conduction offsets on 40, many of them derived from measured gaps. They were 0.91 and 0.93 eV off (root mean square). Half of the valence offsets were within 0.38 eV, but 19 missed by over 1 eV, and the worst by 3.9 eV. Sorted afterwards, those with a face that is said to be made neutral by a partly filled plane, or with a warning of a field, did no better than predicting no change, and those with a gap of over 6 eV were about 1.2 eV off. The work and the dipole are unchecked. About a fifth of the library was added after this comparison: most of its magnets, ordered alloys and semimetals, every crystal of over 24 atoms, and those with Pr, Nd or a noble gas.", "properties": {"valence offset": {"bar": "missed, with a mean error in a change of 0.92 eV, against a bar of 0.35 and 1.76 for predicting no change", "least_change_taken_as_resolved": "0.95 eV"}, "conduction offset": {"bar": "missed, with a mean error in a change of 0.70 eV, against a bar of 0.35 and 1.42 for predicting no change", "least_change_taken_as_resolved": "0.95 eV"}}}, "known_limit": "Our DFT code often warns that a k-mesh, which is shifted off Γ, lacks the crystal's symmetry. For 107 bulk crystals with that warning, the HSE06 gaps were within 0.1 eV of VASP's. Its effect on the slabs is untested.", "warnings": ["Only those faces of Ba₃W₂O₉ that have small cells were tried, so it may have one of lower energy.", "Nothing tests how far the two crystals would react in time, or whether this interface could be grown. Other faces, endings or oxygen contents can give very different values."], "caution": "Some of these results are doubtful; see the notes after them.", "substrate": {"formula": "Na2PtO2", "space_group": "Immm", "lattice_lengths_A": [3.136, 4.539, 9.351], "face": "(001)", "cells_in_the_ending": 1, "outer_planes_before_relaxing": "Na, O at 0.3 Å, Pt at 1.6 Å, O at 3.0 Å", "on_the_relaxed_bare_face": "each element's outermost atom lies at a depth of 0.0 Å for Na, 0.2 Å for O and 1.5 Å for Pt", "hse06_gap_eV": 3.19, "r2scan_rvv10_gap_without_spin_orbit_coupling_eV": 1.97, "spin_orbit_coupling_included": true, "bare_ionisation_energy_eV": 3.63, "bare_electron_affinity_eV": 0.44}, "film": {"formula": "Ba3W2O9", "space_group": "R-3c", "lattice_lengths_A": [10.1, 10.1, 13.839], "face": "(11-23)", "cells_in_the_ending": 1, "outer_planes_before_relaxing": "O, WO₅ at 0.7 Å, Ba₃WO₃ at 1.8 Å, Ba₃WO₃ at 2.3 Å (the cut goes through a plane of WO₆, and leaves it partly filled, with O)", "on_the_relaxed_bare_face": "each element's outermost atom lies at a depth of 0.0 Å for O, 1.0 Å for W and 1.4 Å for Ba", "note": "The lattice lengths are the unstrained crystal's, and the bare levels the strained film's.", "hse06_gap_eV": 4.92, "r2scan_rvv10_gap_without_spin_orbit_coupling_eV": 3.89, "spin_orbit_coupling_included": true, "bare_ionisation_energy_eV": 7.23, "bare_electron_affinity_eV": 2.31}, "fit": "1 cell of Ba₃W₂O₉(11-23) on 9 of Na₂PtO₂(001), with [01-1-1] along [2-10], in 128.1 Å² and 348 atoms; the film is strained by +4.5% and +2.5% in the plane and −2.8% along its normal", "values": {"valence_offset_eV": -2.86, "conduction_offset_eV": -1.13, "work_of_separation_J_per_m2": 0.68, "shortest_distance_across_A": 2.13, "interface_dipole_eV": 0.75, "alignment": "staggered (type II), with the lower conduction edge in Ba₃W₂O₉ and the higher valence edge in Na₂PtO₂"}, "standard_errors": {}, "definitions": {"valence_offset_eV": "The film's valence edge less the substrate's.", "conduction_offset_eV": "The film's conduction edge less the substrate's.", "work_of_separation_J_per_m2": "The energy to part the interface into two relaxed slabs, with the film still strained.", "shortest_distance_across_A": "The shortest distance between an atom of the substrate and one of the film.", "interface_dipole_eV": "How far joining raises the film's levels against the substrate's, from where a common vacuum level puts them."}, "search": ["the learned potential PET-MAD, with D3's dispersion, relaxed 32 placings, and has a work of separation of 0.86 J/m² for this one", "Na₂PtO₂ ends, before relaxing and in one cell of its face, in Na, O at 0.3 Å, Pt at 1.6 Å, O at 3.0 Å", "Ba₃W₂O₉ ends, before relaxing and in one cell of its face, in O, WO₅ at 0.7 Å, Ba₃WO₃ at 1.8 Å, Ba₃WO₃ at 2.3 Å (the cut goes through a plane of WO₆, and leaves it partly filled, with O)"], "other_endings": [], "bonding": "shortest distance across 2.13 Å (W–O, the film's atom first); contacts within 1.17 times their covalent radii and 0.7 Å of both atoms' shortest: W–O 0.8 per nm² at 2.13 Å, O–Na 7.8 per nm² at 2.19–2.50 Å, Ba–O 1.6 per nm² at 2.54–3.20 Å", "structure": {"cell_A": [[-6.272, 4.539, 0.0], [-9.408, -13.616, 0.0], [0.0, 0.0, 53.76]], "symbols": "Na O Pt O Na Na O Pt O Na Na O Pt O Na Na O Pt O Na Na O Pt O Na Na O Pt O Na Na O Pt O Na Na O Pt O Na Na O Pt O Na Na O Pt O Na Na O Pt O Na Na O Pt O Na Na O Pt O Na Na O Pt O Na Na O Pt O Na Na O Pt O Na Na O Pt O Na Na O Pt O Na Na O Pt O Na Na O Pt O Na Na O Pt O Na Na O Pt O Na Na O Pt O Na Na O Pt O Na Na O Pt O Na Na O Pt O Na Na O Pt O Na Na O Pt O Na Na O Pt O Na Na O Pt O Na Na O Pt O Na Na O Pt O Na Na O Pt O Na Na O Pt O Na Na O Pt O Na Na O Pt O Na O W O O O O O Ba O Ba Ba W O O O O W Ba Ba O Ba O O O O O O W W O O O O O O Ba O Ba Ba W O O O O W Ba Ba O Ba O O O O O O W W O O O O O O Ba O Ba Ba W O O O O W Ba Ba O Ba O O O O O O W W O O O O O O Ba O Ba Ba W O O O O W Ba Ba O Ba O O O O O O W W O O O O O O Ba O Ba Ba W O O O O W Ba Ba O Ba O O O O O O W W O O O O O O Ba O Ba Ba W O O O O W Ba Ba O Ba O O O O O W O", "substrate_atoms": 180, "positions_from_the_learned_potential_A": [[-9.41, -4.53, 7.13], [-12.54, -6.8, 7.3], [-10.97, -6.81, 8.6], [-12.54, -6.81, 9.94], [-12.55, -9.08, 10.32], [-10.97, -6.81, 11.67], [-10.98, -4.54, 12.02], [-12.54, -4.54, 13.35], [-10.98, -4.54, 14.67], [-10.98, -6.81, 14.99], [-9.41, -4.54, 16.38], [-12.54, -6.81, 16.7], [-10.98, -6.81, 18.02], [-9.41, -6.79, 19.33], [-12.53, -9.07, 19.66], [-10.99, -6.78, 21.09], [-10.95, -4.48, 21.43], [-12.53, -9.09, 22.67], [-10.97, -9.16, 23.97], [-10.86, -6.91, 24.55], [-6.27, -4.53, 7.13], [-9.4, -6.8, 7.3], [-7.84, -6.81, 8.6], [-9.4, -6.81, 9.94], [-9.41, -9.08, 10.32], [-7.83, -6.81, 11.67], [-7.84, -4.54, 12.02], [-9.41, -4.54, 13.35], [-7.84, -4.54, 14.67], [-7.84, -6.81, 14.99], [-6.27, -4.54, 16.38], [-9.41, -6.81, 16.7], [-7.84, -6.81, 18.02], [-6.27, -6.79, 19.34], [-9.4, -9.08, 19.66], [-7.84, -6.83, 20.98], [-7.86, -4.59, 21.45], [-9.41, -9.11, 22.68], [-7.85, -9.25, 23.99], [-7.87, -7.0, 23.9], [-6.27, 0.01, 7.13], [-9.4, -2.26, 7.3], [-7.84, -2.27, 8.6], [-9.4, -2.27, 9.94], [-9.41, -4.54, 10.32], [-7.83, -2.27, 11.67], [-7.84, -0.0, 12.02], [-9.41, -0.0, 13.35], [-7.84, -0.0, 14.67], [-7.84, -2.27, 14.99], [-6.27, -0.0, 16.38], [-9.41, -2.27, 16.7], [-7.84, -2.27, 18.02], [-6.27, -2.27, 19.34], [-9.4, -4.53, 19.71], [-7.83, -2.29, 21.09], [-7.83, -0.04, 21.45], [-9.43, -4.56, 22.78], [-7.84, -4.68, 24.06], [-7.77, -2.38, 24.37], [-3.14, -4.53, 7.13], [-6.27, -6.8, 7.3], [-10.97, -2.27, 8.6], [-6.27, -6.81, 9.94], [-6.27, -9.08, 10.32], [-10.97, -2.27, 11.67], [-4.7, -4.54, 12.02], [-6.27, -4.54, 13.35], [-4.7, -4.54, 14.67], [-10.98, -2.27, 14.99], [-9.41, -0.0, 16.38], [-6.27, -6.81, 16.7], [-10.98, -2.27, 18.02], [-9.41, -2.26, 19.34], [-12.52, -4.53, 19.69], [-4.7, -6.77, 21.06], [-4.69, -4.49, 21.45], [-12.55, -4.56, 22.72], [-11.03, -4.49, 24.07], [-4.66, -6.66, 24.26], [-3.14, 0.01, 7.13], [-6.27, -2.26, 7.3], [-4.7, -2.27, 8.6], [-6.27, -2.27, 9.94], [-6.27, -4.54, 10.32], [-4.7, -2.27, 11.67], [-4.7, -0.0, 12.02], [-6.27, -0.0, 13.35], [-4.7, -0.0, 14.67], [-4.7, -2.27, 14.99], [-3.14, -0.0, 16.38], [-6.27, -2.27, 16.7], [-4.7, -2.27, 18.02], [-3.13, -2.27, 19.34], [-6.27, -4.53, 19.72], [-4.69, -2.25, 21.06], [-4.73, -0.0, 21.41], [-6.25, -4.54, 22.76], [-4.69, -4.44, 24.03], [-4.62, -2.16, 24.25], [-12.54, -9.07, 7.13], [-6.27, 2.28, 7.3], [-4.7, 2.27, 8.6], [-6.27, 2.27, 9.94], [-6.27, 0.0, 10.32], [-4.7, 2.27, 11.67], [-14.11, -9.08, 12.02], [-6.27, 4.54, 13.35], [-14.11, -9.08, 14.67], [-4.7, 2.27, 14.99], [-12.54, -9.08, 16.38], [-6.27, 2.27, 16.7], [-4.7, 2.27, 18.02], [-12.54, -11.34, 19.33], [-6.28, -0.0, 19.71], [-4.7, 2.26, 21.07], [-14.08, -9.1, 21.34], [-6.26, 0.02, 22.77], [-4.68, 0.15, 24.0], [-4.23, 2.36, 24.43], [-9.41, -13.61, 7.13], [-3.13, -2.26, 7.3], [-7.84, 2.27, 8.6], [-3.13, -2.27, 9.94], [-3.14, -4.54, 10.32], [-7.83, 2.27, 11.67], [-1.57, -0.0, 12.02], [-3.14, -0.0, 13.35], [-1.57, -0.0, 14.67], [-7.84, 2.27, 14.99], [-6.27, 4.54, 16.38], [-3.14, -2.27, 16.7], [-7.84, 2.27, 18.02], [-6.27, 2.26, 19.33], [-9.38, 0.01, 19.72], [-7.83, 2.27, 21.09], [-1.58, 0.02, 21.34], [-9.38, 0.02, 22.78], [-7.81, 0.01, 24.1], [-1.48, -2.02, 24.48], [-9.41, -9.07, 7.13], [-12.54, -11.34, 7.3], [-10.97, -11.35, 8.6], [-12.54, -11.35, 9.94], [-3.14, 0.0, 10.32], [-10.97, -11.35, 11.67], [-10.98, -9.08, 12.02], [-12.54, -9.08, 13.35], [-10.98, -9.08, 14.67], [-10.98, -11.35, 14.99], [-9.41, -9.08, 16.38], [-3.14, 2.27, 16.7], [-10.98, -11.35, 18.02], [-9.41, -11.34, 19.33], [-3.15, 0.0, 19.68], [-10.99, -11.33, 21.09], [-10.95, -9.05, 21.36], [-3.13, 0.08, 22.69], [-1.54, 0.25, 23.9], [-10.15, -11.27, 24.46], [-6.27, -9.07, 7.13], [-9.4, -11.34, 7.3], [-14.11, -6.81, 8.6], [-9.4, -11.35, 9.94], [-0.0, 0.0, 10.32], [-14.11, -6.81, 11.67], [-7.84, -9.08, 12.02], [-9.41, -9.08, 13.35], [-7.84, -9.08, 14.67], [-14.11, -6.81, 14.99], [-12.54, -4.54, 16.38], [-9.41, -11.35, 16.7], [-14.11, -6.81, 18.02], [-12.54, -6.79, 19.33], [-15.68, -9.08, 19.66], [-14.11, -6.82, 21.07], [-7.82, -9.09, 21.37], [-9.4, -13.58, 22.64], [-14.12, -9.1, 23.91], [-13.71, -6.91, 24.48], [-5.26, -4.77, 46.63], [-4.42, -5.96, 45.61], [-5.3, -7.51, 45.6], [-8.94, -1.51, 45.93], [-7.81, -9.27, 45.66], [-10.37, -10.83, 45.47], [-6.06, -0.42, 45.17], [-6.56, -2.85, 45.24], [-3.39, -0.63, 44.98], [-1.05, 0.22, 44.34], [-11.74, -5.57, 44.58], [-9.01, -10.06, 44.6], [-8.75, -4.51, 44.52], [-14.15, -7.19, 44.46], [-5.15, 2.1, 44.63], [-4.59, -5.22, 44.0], [-4.66, 0.39, 44.18], [-12.47, -9.96, 43.83], [-8.12, 0.46, 43.89], [-9.84, -8.54, 43.98], [-7.51, -6.96, 43.92], [-7.54, -9.68, 42.98], [-9.71, -11.04, 42.83], [-3.23, 1.18, 43.08], [-5.65, -0.07, 42.67], [-10.81, -3.59, 42.8], [-8.33, -2.17, 42.98], [-9.01, -3.87, 42.84], [-14.09, -7.14, 42.39], [-14.69, -8.86, 42.37], [-12.28, -7.33, 42.48], [-1.65, -1.59, 42.36], [-4.2, -2.87, 42.24], [-9.35, -5.81, 42.21], [-7.14, -4.56, 42.32], [-9.49, -8.74, 41.2], [-7.1, -7.05, 41.27], [-4.38, -5.61, 41.22], [-5.48, 2.01, 41.15], [-2.93, -2.15, 41.17], [-12.2, -10.14, 41.2], [-8.2, 0.54, 41.13], [-8.96, -3.72, 40.78], [-8.05, -11.11, 40.68], [-7.91, -5.53, 40.7], [-6.51, -2.05, 40.79], [-11.62, -5.21, 40.66], [-3.69, -0.62, 40.59], [-10.88, -12.55, 40.73], [-1.53, -1.93, 39.63], [-3.77, -3.18, 39.58], [-6.67, -4.78, 39.62], [-9.18, -6.13, 39.54], [-14.3, -9.3, 39.48], [-11.81, -7.9, 39.53], [-12.51, -9.57, 39.51], [-8.14, 0.64, 39.06], [-8.85, -1.03, 39.04], [-6.35, 0.37, 39.08], [-5.2, -7.34, 39.02], [-7.71, -8.7, 38.96], [-3.44, 2.08, 38.94], [-10.61, -10.3, 38.99], [-3.61, -0.9, 37.87], [-1.26, 0.78, 37.97], [-7.88, -11.37, 37.93], [-9.06, -3.78, 37.91], [-6.47, -7.93, 37.86], [-6.36, -2.33, 37.89], [-11.72, -5.21, 37.82], [-12.49, -9.5, 37.44], [-8.45, 1.23, 37.37], [-11.47, -11.32, 37.4], [-10.07, -7.88, 37.34], [-5.76, 2.69, 37.36], [-7.27, -6.42, 37.29], [-4.94, -4.73, 37.39], [-11.36, -3.17, 36.32], [-7.33, -8.96, 36.27], [-10.24, -10.56, 36.31], [-3.33, 1.7, 36.24], [-8.45, -1.46, 36.17], [-5.96, -0.07, 36.22], [-6.67, -1.74, 36.2], [-11.7, -5.14, 35.75], [-12.41, -6.81, 35.73], [-9.92, -5.41, 35.77], [-15.04, -8.58, 35.71], [-1.86, -0.86, 35.65], [-7.01, -3.7, 35.63], [-4.77, -2.46, 35.68], [-7.17, -6.68, 34.56], [-4.82, -4.99, 34.66], [-8.31, 1.01, 34.62], [-12.62, -9.56, 34.6], [-0.63, -0.1, 34.55], [-9.92, -8.11, 34.58], [-5.87, 2.62, 34.51], [-6.65, -1.66, 34.13], [-12.02, -4.54, 34.06], [-5.63, -3.48, 34.09], [-4.23, -0.04, 34.03], [-9.32, -3.08, 34.05], [-10.84, -12.2, 33.98], [-8.5, -10.51, 34.09], [-14.93, -8.95, 33.01], [-1.49, -1.12, 32.96], [-4.39, -2.72, 33.0], [-6.9, -4.08, 32.93], [-12.02, -7.24, 32.86], [-9.52, -5.85, 32.91], [-10.23, -7.52, 32.89], [-5.86, 2.7, 32.44], [-6.56, 1.03, 32.42], [-4.07, 2.43, 32.46], [-9.19, -0.74, 32.4], [-5.42, -6.64, 32.34], [-10.57, -9.48, 32.32], [-8.33, -8.24, 32.37], [-10.72, -12.45, 31.35], [-8.35, -10.8, 31.3], [-11.86, -4.72, 31.27], [-6.79, -1.68, 31.35], [-4.19, -5.89, 31.25], [-4.0, -0.3, 31.31], [-9.45, -3.17, 31.15], [-10.2, -7.43, 30.8], [-6.17, 3.31, 30.76], [-9.17, -9.27, 30.78], [-7.74, -5.71, 30.78], [-12.96, -8.75, 30.82], [-5.03, -4.39, 30.69], [-2.66, -2.71, 30.86], [-9.08, -1.06, 29.69], [-5.0, -6.87, 29.62], [-7.96, -8.51, 29.67], [-10.42, -9.86, 29.57], [-6.07, 0.48, 29.53], [-3.64, 1.94, 29.61], [-4.26, 0.24, 29.61], [-9.43, -3.0, 29.05], [-10.09, -4.71, 28.93], [-7.63, -3.21, 29.14], [-12.68, -7.01, 28.85], [-8.79, -12.71, 28.7], [-4.59, -1.73, 29.04], [-2.36, -0.45, 29.14], [-4.77, -4.53, 28.03], [-2.36, -3.02, 28.09], [-6.0, 2.92, 28.24], [-10.13, -7.32, 28.15], [-13.69, -7.69, 27.45], [-7.5, -5.78, 27.95], [-13.25, -9.41, 27.14], [-4.18, 0.29, 27.53], [-9.71, -2.41, 27.34], [-3.16, -1.48, 27.48], [-11.08, -11.8, 27.69], [-6.78, -1.09, 27.47], [-8.75, -11.48, 26.39], [-11.85, -4.3, 26.64], [-12.34, -6.86, 26.32], [-1.76, -0.89, 26.51], [-4.39, -2.22, 26.4], [-9.36, -5.81, 25.99], [-7.05, -3.57, 26.34], [-7.64, -5.28, 26.25], [-6.44, -6.47, 25.61]], "relaxed_positions_A": [[-9.41, -4.53, 7.13], [-12.54, -6.8, 7.3], [-10.97, -6.81, 8.6], [-12.54, -6.81, 9.94], [-12.55, -9.08, 10.32], [-10.97, -6.81, 11.67], [-10.98, -4.54, 12.02], [-12.54, -4.54, 13.35], [-10.98, -4.54, 14.67], [-10.98, -6.81, 14.99], [-9.41, -4.54, 16.38], [-12.54, -6.81, 16.7], [-10.98, -6.81, 18.02], [-9.41, -6.81, 19.34], [-12.51, -9.08, 19.67], [-10.99, -6.8, 21.08], [-10.92, -4.48, 21.43], [-12.5, -9.09, 22.7], [-10.93, -9.18, 24.02], [-10.85, -6.94, 24.47], [-6.27, -4.53, 7.13], [-9.4, -6.8, 7.3], [-7.84, -6.81, 8.6], [-9.4, -6.81, 9.94], [-9.41, -9.08, 10.32], [-7.83, -6.81, 11.67], [-7.84, -4.54, 12.02], [-9.41, -4.54, 13.35], [-7.84, -4.54, 14.67], [-7.84, -6.81, 14.99], [-6.27, -4.54, 16.38], [-9.41, -6.81, 16.7], [-7.84, -6.81, 18.02], [-6.26, -6.8, 19.34], [-9.39, -9.09, 19.67], [-7.85, -6.85, 20.96], [-7.85, -4.61, 21.47], [-9.37, -9.12, 22.72], [-7.79, -9.23, 24.05], [-7.83, -7.0, 23.8], [-6.27, 0.01, 7.13], [-9.4, -2.26, 7.3], [-7.84, -2.27, 8.6], [-9.4, -2.27, 9.94], [-9.41, -4.54, 10.32], [-7.83, -2.27, 11.67], [-7.84, 0.0, 12.02], [-9.41, 0.0, 13.35], [-7.84, 0.0, 14.67], [-7.84, -2.27, 14.99], [-6.27, 0.0, 16.38], [-9.41, -2.27, 16.7], [-7.84, -2.27, 18.02], [-6.28, -2.28, 19.34], [-9.39, -4.53, 19.68], [-7.82, -2.29, 21.07], [-7.84, -0.04, 21.48], [-9.42, -4.57, 22.78], [-7.85, -4.72, 24.1], [-7.75, -2.38, 24.23], [-3.14, -4.53, 7.13], [-6.27, -6.8, 7.3], [-10.97, -2.27, 8.6], [-6.27, -6.81, 9.94], [-6.27, -9.08, 10.32], [-10.97, -2.27, 11.67], [-4.7, -4.54, 12.02], [-6.27, -4.54, 13.35], [-4.7, -4.54, 14.67], [-10.98, -2.27, 14.99], [-9.41, 0.0, 16.38], [-6.27, -6.81, 16.7], [-10.98, -2.27, 18.02], [-9.41, -2.26, 19.35], [-12.51, -4.54, 19.67], [-4.69, -6.77, 21.05], [-4.7, -4.48, 21.49], [-12.52, -4.55, 22.73], [-11.0, -4.48, 24.08], [-4.65, -6.65, 24.22], [-3.14, 0.01, 7.13], [-6.27, -2.26, 7.3], [-4.7, -2.27, 8.6], [-6.27, -2.27, 9.94], [-6.27, -4.54, 10.32], [-4.7, -2.27, 11.67], [-4.7, 0.0, 12.02], [-6.27, 0.0, 13.35], [-4.7, 0.0, 14.67], [-4.7, -2.27, 14.99], [-3.14, 0.0, 16.38], [-6.27, -2.27, 16.7], [-4.7, -2.27, 18.02], [-3.14, -2.28, 19.34], [-6.26, -4.53, 19.71], [-4.69, -2.23, 21.05], [-4.75, -0.0, 21.42], [-6.24, -4.55, 22.79], [-4.7, -4.43, 24.09], [-4.59, -2.16, 24.17], [-12.54, -9.07, 7.13], [-6.27, 2.28, 7.3], [-4.7, 2.27, 8.6], [-6.27, 2.27, 9.94], [-6.27, 0.0, 10.32], [-4.7, 2.27, 11.67], [-14.11, -9.08, 12.02], [-6.27, 4.54, 13.35], [-14.11, -9.08, 14.67], [-4.7, 2.27, 14.99], [-12.54, -9.08, 16.38], [-6.27, 2.27, 16.7], [-4.7, 2.27, 18.02], [-12.54, -11.35, 19.33], [-6.29, -0.0, 19.72], [-4.7, 2.26, 21.06], [-14.06, -9.11, 21.35], [-6.26, 0.0, 22.8], [-4.67, 0.13, 24.05], [-4.26, 2.33, 24.28], [-9.41, -13.61, 7.13], [-3.13, -2.26, 7.3], [-7.84, 2.27, 8.6], [-3.13, -2.27, 9.94], [-3.14, -4.54, 10.32], [-7.83, 2.27, 11.67], [-1.57, 0.0, 12.02], [-3.14, 0.0, 13.35], [-1.57, 0.0, 14.67], [-7.84, 2.27, 14.99], [-6.27, 4.54, 16.38], [-3.14, -2.27, 16.7], [-7.84, 2.27, 18.02], [-6.28, 2.26, 19.34], [-9.38, 0.01, 19.73], [-7.82, 2.27, 21.09], [-1.57, 0.02, 21.35], [-9.38, 0.02, 22.83], [-7.81, -0.01, 24.17], [-1.47, -2.04, 24.38], [-9.41, -9.07, 7.13], [-12.54, -11.34, 7.3], [-10.97, -11.35, 8.6], [-12.54, -11.35, 9.94], [-3.14, 0.0, 10.32], [-10.97, -11.35, 11.67], [-10.98, -9.08, 12.02], [-12.54, -9.08, 13.35], [-10.98, -9.08, 14.67], [-10.98, -11.35, 14.99], [-9.41, -9.08, 16.38], [-3.14, 2.27, 16.7], [-10.98, -11.35, 18.02], [-9.41, -11.35, 19.34], [-3.14, 0.0, 19.69], [-10.98, -11.34, 21.08], [-10.91, -9.06, 21.39], [-3.12, 0.07, 22.7], [-1.54, 0.22, 23.94], [-10.17, -11.31, 24.36], [-6.27, -9.07, 7.13], [-9.4, -11.34, 7.3], [-14.11, -6.81, 8.6], [-9.4, -11.35, 9.94], [-0.0, 0.0, 10.32], [-14.11, -6.81, 11.67], [-7.84, -9.08, 12.02], [-9.41, -9.08, 13.35], [-7.84, -9.08, 14.67], [-14.11, -6.81, 14.99], [-12.54, -4.54, 16.38], [-9.41, -11.35, 16.7], [-14.11, -6.81, 18.02], [-12.54, -6.81, 19.34], [-15.67, -9.08, 19.67], [-14.12, -6.84, 21.07], [-7.79, -9.1, 21.39], [-9.38, -13.58, 22.65], [-14.1, -9.1, 23.96], [-13.72, -6.94, 24.44], [-5.3, -4.76, 46.57], [-4.46, -5.95, 45.55], [-5.34, -7.5, 45.54], [-8.98, -1.51, 45.87], [-7.85, -9.27, 45.61], [-10.41, -10.83, 45.41], [-6.1, -0.41, 45.12], [-6.6, -2.84, 45.18], [-3.43, -0.62, 44.93], [-1.08, 0.23, 44.28], [-11.78, -5.56, 44.52], [-9.04, -10.05, 44.54], [-8.79, -4.51, 44.46], [-14.19, -7.18, 44.4], [-5.19, 2.11, 44.57], [-4.63, -5.21, 43.94], [-4.7, 0.4, 44.12], [-12.51, -9.95, 43.78], [-8.16, 0.46, 43.83], [-9.88, -8.53, 43.92], [-7.55, -6.95, 43.86], [-7.58, -9.67, 42.92], [-9.75, -11.03, 42.77], [-3.26, 1.19, 43.03], [-5.68, -0.06, 42.61], [-10.85, -3.58, 42.74], [-8.37, -2.16, 42.93], [-9.05, -3.86, 42.79], [-14.12, -7.13, 42.33], [-14.73, -8.85, 42.31], [-12.32, -7.32, 42.43], [-1.69, -1.58, 42.3], [-4.23, -2.86, 42.18], [-9.39, -5.8, 42.15], [-7.18, -4.55, 42.26], [-9.53, -8.73, 41.15], [-7.14, -7.04, 41.21], [-4.41, -5.6, 41.16], [-5.51, 2.02, 41.09], [-2.97, -2.14, 41.12], [-12.23, -10.13, 41.14], [-8.24, 0.55, 41.08], [-8.99, -3.71, 40.72], [-8.08, -11.1, 40.63], [-7.95, -5.52, 40.64], [-6.54, -2.04, 40.73], [-11.66, -5.2, 40.6], [-3.73, -0.61, 40.53], [-10.92, -12.54, 40.67], [-1.57, -1.93, 39.57], [-3.81, -3.17, 39.52], [-6.71, -4.77, 39.56], [-9.22, -6.13, 39.49], [-14.34, -9.29, 39.42], [-11.85, -7.9, 39.47], [-12.55, -9.57, 39.45], [-8.18, 0.65, 39.0], [-8.88, -1.02, 38.98], [-6.39, 0.37, 39.02], [-5.24, -7.33, 38.96], [-7.74, -8.69, 38.9], [-3.48, 2.09, 38.88], [-10.65, -10.29, 38.93], [-3.64, -0.89, 37.81], [-1.3, 0.79, 37.91], [-7.92, -11.36, 37.87], [-9.1, -3.77, 37.85], [-6.51, -7.93, 37.8], [-6.4, -2.32, 37.83], [-11.76, -5.2, 37.76], [-12.53, -9.49, 37.38], [-8.49, 1.24, 37.31], [-11.51, -11.31, 37.34], [-10.11, -7.87, 37.28], [-5.8, 2.7, 37.3], [-7.31, -6.41, 37.23], [-4.98, -4.72, 37.34], [-11.4, -3.17, 36.26], [-7.37, -8.95, 36.21], [-10.27, -10.55, 36.25], [-3.37, 1.71, 36.18], [-8.49, -1.45, 36.12], [-6.0, -0.06, 36.17], [-6.71, -1.73, 36.14], [-11.74, -5.13, 35.69], [-12.45, -6.8, 35.67], [-9.95, -5.4, 35.71], [-15.08, -8.57, 35.66], [-1.9, -0.85, 35.59], [-7.04, -3.69, 35.57], [-4.8, -2.45, 35.62], [-7.2, -6.67, 34.5], [-4.86, -4.99, 34.6], [-8.35, 1.02, 34.56], [-12.66, -9.55, 34.54], [-0.67, -0.09, 34.49], [-9.96, -8.1, 34.52], [-5.91, 2.63, 34.45], [-6.69, -1.65, 34.07], [-12.05, -4.54, 34.0], [-5.66, -3.47, 34.03], [-4.27, -0.03, 33.97], [-9.36, -3.08, 33.99], [-10.87, -12.19, 33.93], [-8.54, -10.5, 34.03], [-14.96, -8.94, 32.95], [-1.52, -1.11, 32.9], [-4.43, -2.71, 32.94], [-6.93, -4.07, 32.87], [-12.05, -7.23, 32.81], [-9.56, -5.84, 32.86], [-10.27, -7.51, 32.84], [-5.89, 2.71, 32.38], [-6.6, 1.04, 32.36], [-4.11, 2.43, 32.41], [-9.23, -0.73, 32.35], [-5.46, -6.63, 32.28], [-10.61, -9.47, 32.27], [-8.37, -8.23, 32.31], [-10.71, -12.45, 31.23], [-8.38, -10.78, 31.27], [-11.89, -4.73, 31.14], [-6.82, -1.69, 31.23], [-4.22, -5.89, 31.19], [-4.05, -0.3, 31.28], [-9.47, -3.15, 31.13], [-10.23, -7.43, 30.76], [-6.2, 3.31, 30.71], [-9.19, -9.26, 30.71], [-7.76, -5.69, 30.66], [-12.95, -8.79, 30.72], [-5.07, -4.39, 30.62], [-2.69, -2.72, 30.77], [-9.12, -1.06, 29.64], [-5.03, -6.88, 29.58], [-7.98, -8.51, 29.61], [-10.45, -9.88, 29.53], [-6.11, 0.49, 29.47], [-3.67, 1.95, 29.59], [-4.31, 0.24, 29.58], [-9.47, -2.99, 28.98], [-10.11, -4.71, 28.93], [-7.67, -3.2, 29.1], [-12.72, -6.94, 28.88], [-8.83, -12.68, 28.71], [-4.63, -1.71, 29.01], [-2.39, -0.43, 29.13], [-4.84, -4.52, 27.92], [-2.41, -2.99, 28.07], [-6.01, 2.94, 28.16], [-10.16, -7.26, 28.05], [-13.7, -7.66, 27.47], [-7.53, -5.75, 27.89], [-13.23, -9.39, 27.25], [-4.19, 0.3, 27.5], [-9.74, -2.42, 27.28], [-3.18, -1.45, 27.44], [-11.12, -11.76, 27.58], [-6.81, -1.04, 27.28], [-8.75, -11.44, 26.42], [-11.95, -4.32, 26.42], [-12.34, -6.91, 26.33], [-1.77, -0.87, 26.5], [-4.4, -2.19, 26.35], [-9.42, -5.76, 25.99], [-7.05, -3.54, 26.32], [-7.68, -5.24, 26.16], [-6.47, -6.46, 25.58]], "largest_force_eV_per_A": 0.072}, "notes_on_the_results": {"warnings": ["Ba₃W₂O₉'s bare levels, and so the dipole, are those of its partly filled plane, and may be far from a real surface's. So may the line-up, where the crystals hardly bond.", "The joined cell has rearranged, moving an atom of O in Ba₃W₂O₉ by 1.6 Å, and another search could end elsewhere."]}, "run_times": ["structure search with the learned potential PET-MAD and D3 (348 atoms): 1,527 s on 16 vCPUs (AMD EPYC).", "r²SCAN+rVV10 potentials and edges of a bulk crystal in our DFT code, 2 runs (5 to 28 atoms): 5 to 11 s each on 16 vCPUs (AMD EPYC, Intel Xeon).", "HSE06 band edges of a bulk crystal in our DFT code (5 atoms): 7 s on 16 vCPUs (AMD EPYC).", "HSE06 band edges of a bulk crystal in our DFT code (28 atoms): 9 s on 60 vCPUs (AMD EPYC).", "r²SCAN+rVV10 relaxation of a slab in our DFT code, 3 runs (168 to 348 atoms): 278 to 2,992 s each on 16 vCPUs (Intel Xeon).", "r²SCAN+rVV10 single point of a slab in our DFT code (348 atoms): 695 s on 60 vCPUs (Intel Xeon).", "r²SCAN+rVV10 single point of a slab in our DFT code, 2 runs (168 to 180 atoms): 227 to 257 s each on 16 vCPUs (Intel Xeon)."]}